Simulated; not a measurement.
{"material": "F-43m GaP(100) on I4/mmm Sr₂ZnN₂(001)", "family": "junctions of semiconductors and insulators", "design": {"substrate": "Sr2ZnN2", "film": "GaP", "fit": 1}, "method": "One abrupt interface between two stoichiometric slabs in vacuum, at 0 K, with the film strained to the substrate. Indices are on the axes of each space group's standard setting. Each crystal was relaxed beforehand in r²SCAN+rVV10 in VASP. The learned potential PET-MAD ranked its faces and endings, and with D3 chose the arrangement, and but for magnetic metals and some other magnets set the film's thinning and inner displacements and each slab's far face, which DFT holds as they are. r²SCAN+rVV10 in our DFT code (PAW, 480 eV, dipole correction) relaxed up to 6 Å on each side of the interface, and the same atoms of each slab alone, for up to three pairs of endings. The values are those of the pair with the highest work of separation less the cost of its two cuts, which is the potential's less what the bare slabs gain in DFT. Band edges are those of the unstrained bulk crystals in HSE06, plus any spin–orbit shift from r²SCAN in VASP, lined up by the atoms' potentials in each slab's middle, and followed to the interface along any field there.", "check_against_measurements": {"summary": "The valence offsets were compared with published measurements on 103 pairs, whatever face was measured, and the conduction offsets on 40, many of them derived from measured gaps. They were 0.91 and 0.93 eV off (root mean square). Half of the valence offsets were within 0.38 eV, but 19 missed by over 1 eV, and the worst by 3.9 eV. Sorted afterwards, those with a face that is said to be made neutral by a partly filled plane, or with a warning of a field, did no better than predicting no change, and those with a gap of over 6 eV were about 1.2 eV off. The work and the dipole are unchecked. About a fifth of the library was added after this comparison: most of its magnets, ordered alloys and semimetals, every crystal of over 24 atoms, and those with Pr, Nd or a noble gas.", "properties": {"valence offset": {"bar": "missed, with a mean error in a change of 0.92 eV, against a bar of 0.35 and 1.76 for predicting no change", "least_change_taken_as_resolved": "0.95 eV"}, "conduction offset": {"bar": "missed, with a mean error in a change of 0.70 eV, against a bar of 0.35 and 1.42 for predicting no change", "least_change_taken_as_resolved": "0.95 eV"}}}, "known_limit": "Our DFT code often warns that a k-mesh, which is shifted off Γ, lacks the crystal's symmetry. For 107 bulk crystals with that warning, the HSE06 gaps were within 0.1 eV of VASP's. Its effect on the slabs is untested.", "warnings": ["Nothing tests how far the two crystals would react in time, or whether this interface could be grown. Other faces, endings or oxygen contents can give very different values."], "caution": "Some of these results are doubtful; see the notes after them.", "substrate": {"formula": "Sr2ZnN2", "space_group": "I4/mmm", "lattice_lengths_A": [3.841, 3.841, 12.784], "face": "(001)", "cells_in_the_ending": 1, "outer_planes_before_relaxing": "SrN, Zn at 2.0 Å", "on_the_relaxed_bare_face": "each element's outermost atom lies at a depth of 0.0 Å for Sr, 0.2 Å for N and 2.1 Å for Zn", "hse06_gap_eV": 1.62, "r2scan_rvv10_gap_without_spin_orbit_coupling_eV": 1.08, "spin_orbit_coupling_included": true, "bare_ionisation_energy_eV": 2.22, "bare_electron_affinity_eV": 0.59}, "film": {"formula": "GaP", "space_group": "F-43m", "lattice_lengths_A": [5.434, 5.434, 5.434], "face": "(100)", "cells_in_the_ending": 2, "outer_planes_before_relaxing": "Ga, P₂ at 1.4 Å, Ga₂ at 2.7 Å", "on_the_relaxed_bare_face": "each element's outermost atom lies at a depth of 0.0 Å for Ga and 0.2 Å for P", "note": "The lattice lengths are the unstrained crystal's, and the bare levels the strained film's.", "hse06_gap_eV": 2.21, "r2scan_rvv10_gap_without_spin_orbit_coupling_eV": 1.79, "spin_orbit_coupling_included": true, "bare_ionisation_energy_eV": 5.29, "bare_electron_affinity_eV": 3.08}, "fit": "2 cells of GaP(100) on 2 of Sr₂ZnN₂(001), with [001] along [1-10], in 29.5 Å² and 68 atoms; the film is strained by +0.0% and +0.0% in the plane and +0.0% along its normal", "values": {"valence_offset_eV": -0.03, "conduction_offset_eV": 0.57, "work_of_separation_J_per_m2": 1.56, "shortest_distance_across_A": 1.91, "interface_dipole_eV": 3.05, "alignment": "between types I and II, as the two valence edges are nearly level"}, "standard_errors": {}, "definitions": {"valence_offset_eV": "The film's valence edge less the substrate's.", "conduction_offset_eV": "The film's conduction edge less the substrate's.", "work_of_separation_J_per_m2": "The energy to part the interface into two relaxed slabs, with the film still strained.", "shortest_distance_across_A": "The shortest distance between an atom of the substrate and one of the film.", "interface_dipole_eV": "How far joining raises the film's levels against the substrate's, from where a common vacuum level puts them."}, "search": ["the learned potential PET-MAD, with D3's dispersion, relaxed 32 placings of 2 pairs of endings, and has a work of separation of 1.54 J/m² for this one", "Sr₂ZnN₂ ends, before relaxing and in one cell of its face, in SrN, Zn at 2.0 Å", "GaP(100) is made neutral by a partly filled outer plane, and ends, before relaxing and in 2 cells of its face, in Ga, P₂ at 1.4 Å, Ga₂ at 2.7 Å"], "other_endings": ["in the same DFT with GaP ending in P, Ga₂ at 1.4 Å, P₂ at 2.7 Å, which ranks 0.41 J/m² behind: valence offset −0.19 eV, conduction offset +0.40 eV, dipole +4.30 eV and work of separation 1.51 J/m², with a bare ionisation energy of 6.71 eV for GaP and P–N nearest across (its joined cell's furthest atom, of Ga, moved 0.85 Å; less sure, for a field in a slab, states deep in a bare slab's gap and the start of a reaction or of mixing)"], "bonding": "shortest distance across 1.91 Å (Ga–N, the film's atom first); contacts within 1.17 times their covalent radii and 0.7 Å of both atoms' shortest: Ga–N 3.4 per nm² at 1.91 Å, P–Sr 13.6 per nm² at 3.23–3.24 Å", "structure": {"cell_A": [[3.841, 3.841, 0.0], [-3.841, 3.841, 0.0], [0.0, 0.0, 56.0]], "symbols": "Sr N Zn N Sr Sr N Zn N Sr Sr N Zn N Sr Sr N Zn N Sr Sr N Zn N Sr Sr N Zn N Sr Sr N Zn N Sr Sr N Zn N Sr Ga P P Ga Ga P P Ga Ga P P Ga Ga P P Ga Ga P P Ga Ga P P Ga Ga P P Ga", "substrate_atoms": 40, "positions_from_the_learned_potential_A": [[-3.84, 3.84, 6.68], [-1.92, 5.76, 6.97], [-1.92, 5.76, 8.79], [1.92, 1.92, 10.61], [3.84, 3.84, 10.8], [1.92, 1.92, 13.14], [-0.0, 7.68, 13.34], [3.84, 3.84, 15.16], [3.84, 3.84, 16.99], [1.92, 1.92, 17.19], [3.84, 3.84, 19.53], [1.92, 1.92, 19.73], [1.92, 1.92, 21.56], [1.92, 1.92, 23.38], [3.84, 3.84, 23.58], [1.92, 1.92, 25.94], [-3.83, 3.84, 25.97], [3.82, 3.84, 27.78], [3.77, 3.83, 29.56], [1.9, 1.93, 30.14], [0.01, 3.84, 6.68], [-1.92, 1.92, 6.97], [-1.92, 1.92, 8.79], [1.92, 5.76, 10.61], [-0.0, 3.84, 10.8], [1.92, 5.76, 13.14], [-0.0, 3.84, 13.34], [-0.0, 3.84, 15.16], [-0.0, 3.84, 16.99], [1.92, 5.76, 17.19], [-0.0, 3.84, 19.53], [1.92, 5.76, 19.73], [1.92, 5.76, 21.56], [1.92, 5.76, 23.38], [-0.0, 3.84, 23.58], [1.92, 5.76, 25.94], [-0.0, 3.84, 26.32], [-0.02, 3.84, 28.12], [-0.04, 3.84, 29.99], [1.89, 5.76, 30.14], [1.89, 5.75, 49.32], [-0.28, 5.76, 49.18], [0.22, 1.92, 49.18], [3.81, 3.84, 47.73], [-0.03, 3.84, 47.73], [1.89, 3.84, 46.35], [-1.95, 3.83, 46.35], [1.89, 5.76, 44.99], [1.89, 1.91, 45.0], [-0.03, 5.75, 43.64], [-0.03, 1.91, 43.64], [3.81, 3.83, 42.28], [-0.03, 3.83, 42.28], [1.89, 3.83, 40.92], [-1.95, 3.83, 40.92], [1.89, 5.75, 39.56], [1.89, 1.91, 39.56], [-0.03, 5.75, 38.2], [-0.03, 1.91, 38.2], [3.81, 3.83, 36.84], [-0.03, 3.83, 36.85], [1.89, 3.83, 35.49], [-1.94, 3.83, 35.5], [1.9, 5.75, 34.13], [1.89, 1.91, 34.13], [-0.03, 5.95, 32.74], [-0.02, 1.71, 32.73], [-0.03, 3.83, 31.9]], "relaxed_positions_A": [[-3.84, 3.84, 6.68], [-1.92, 5.76, 6.97], [-1.92, 5.76, 8.79], [1.92, 1.92, 10.61], [3.84, 3.84, 10.8], [1.92, 1.92, 13.14], [0.0, 7.68, 13.34], [3.84, 3.84, 15.16], [3.84, 3.84, 16.99], [1.92, 1.92, 17.19], [3.84, 3.84, 19.53], [1.92, 1.92, 19.73], [1.92, 1.92, 21.56], [1.92, 1.92, 23.38], [3.84, 3.84, 23.58], [1.92, 1.92, 25.94], [-3.84, 3.84, 25.97], [3.83, 3.84, 27.78], [3.79, 3.83, 29.56], [1.91, 1.93, 30.15], [0.01, 3.84, 6.68], [-1.92, 1.92, 6.97], [-1.92, 1.92, 8.79], [1.92, 5.76, 10.61], [-0.0, 3.84, 10.8], [1.92, 5.76, 13.14], [0.0, 3.84, 13.34], [0.0, 3.84, 15.16], [0.0, 3.84, 16.99], [1.92, 5.76, 17.19], [0.0, 3.84, 19.53], [1.92, 5.76, 19.73], [1.92, 5.76, 21.56], [1.92, 5.76, 23.38], [0.0, 3.84, 23.58], [1.92, 5.76, 25.94], [-0.0, 3.84, 26.32], [-0.02, 3.84, 28.13], [-0.03, 3.84, 30.0], [1.9, 5.76, 30.14], [1.89, 5.76, 49.35], [-0.28, 5.76, 49.21], [0.22, 1.92, 49.21], [3.81, 3.84, 47.76], [-0.03, 3.84, 47.76], [1.89, 3.84, 46.38], [-1.95, 3.83, 46.38], [1.89, 5.76, 45.02], [1.89, 1.92, 45.03], [-0.03, 5.75, 43.67], [-0.03, 1.91, 43.67], [3.81, 3.83, 42.31], [-0.03, 3.83, 42.31], [1.89, 3.83, 40.95], [-1.95, 3.83, 40.95], [1.89, 5.75, 39.59], [1.89, 1.91, 39.59], [-0.03, 5.75, 38.23], [-0.03, 1.91, 38.23], [3.81, 3.83, 36.87], [-0.03, 3.83, 36.88], [1.89, 3.83, 35.52], [-1.94, 3.83, 35.52], [1.89, 5.75, 34.16], [1.89, 1.91, 34.16], [-0.03, 5.95, 32.75], [-0.03, 1.72, 32.75], [-0.03, 3.83, 31.91]], "largest_force_eV_per_A": 0.019}, "notes_on_the_results": {"warnings": ["Alone, the slab of Sr₂ZnN₂ has states deep in its gap, as a face that isn't fully reconstructed does. Its bare levels, the dipole and the work may therefore be far from a real surface's, and so may the line-up where the crystals hardly bond.", "GaP's bare levels, and so the dipole, are those of its partly filled plane, and may be far from a real surface's. So may the line-up, where the crystals hardly bond."]}, "run_times": ["structure search with the learned potential PET-MAD and D3 (68 atoms): 130 s on 16 vCPUs (AMD EPYC).", "r²SCAN+rVV10 potentials and edges of a bulk crystal in our DFT code, 2 runs (2 to 5 atoms): 3 to 4 s each on 16 vCPUs (AMD EPYC).", "HSE06 band edges of a bulk crystal in our DFT code, 2 runs (2 to 5 atoms): 6 to 8 s each on 16 vCPUs (AMD EPYC, Intel Xeon).", "r²SCAN+rVV10 relaxation of a slab in our DFT code, 5 runs (28 to 68 atoms): 47 to 495 s each on 16 vCPUs (AMD EPYC, Intel Xeon).", "r²SCAN+rVV10 single point of a slab in our DFT code, 5 runs (28 to 68 atoms): 18 to 114 s each on 16 vCPUs (AMD EPYC, Intel Xeon)."]}